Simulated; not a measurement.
{"series": "The slip by 1/3[1 -1 0 0] on (0 0 0 1), in the glide set in wurtzite CdS, by biaxial strain", "what_changes": "the biaxial strain", "about": "These values are gathered from the members' own records, and the series may have further members that aren't given here. A pair of members is compared in the methods that have both. The methods disagree on it if two put it in opposite orders, each by more than any stated margin, and it's otherwise too close to tell if one is within that margin. Signs are counted likewise. A percentage is null where the mean size is within the margin. Agreement between methods doesn't show that they're right.", "quantities": [{"quantity": "the highest energy on the straight path, in mJ/m²", "methods_and_checks": [{"for": ["−2% of biaxial strain", "+2% of biaxial strain"], "about": "r²SCAN relaxed a member in the DFT code, with plane waves and PAW, and any other functional is a single point on that structure, scaled to its own volume but for HSE06 and TASK. The strain lies in the fault's plane, and the crystal is free along the normal. The energy of slip hasn't been checked against measurements. The effect of strain or of carriers hasn't been checked against measurements."}, {"for": ["none"], "about": "r²SCAN relaxed a member in the DFT code, with plane waves and PAW, and any other functional is a single point on that structure, scaled to its own volume but for HSE06 and TASK. The energy of slip hasn't been checked against measurements."}], "members": [{"member": "−2% of biaxial strain", "r2SCAN": 663.0, "HSE06": 646.0, "PBEsol": 677.0, "LDA": 745.0}, {"member": "none", "r2SCAN": 626.0, "HSE06": 603.0, "PBEsol": 640.0, "LDA": 708.0}, {"member": "+2% of biaxial strain", "r2SCAN": 584.0, "HSE06": 555.0, "PBEsol": 596.0, "LDA": 663.0}], "agreement": {"margin": 5.0, "all methods": {"on_each_member's_sign": {"agree": 3, "disagree": 0}, "on_each_pair's_order": {"agree": 3, "disagree": 0}}, "HSE06 against r2SCAN": {"on_each_member's_sign": {"agree": 3, "disagree": 0}, "on_each_pair's_order": {"agree": 3, "disagree": 0}, "mean_difference": -23.0, "mean_absolute_difference_as_percent_of_the_mean_size": 3.7, "mean_absolute_difference_in_changes_between_members_as_percent_of_their_mean_size": 15.2}, "PBEsol against r2SCAN": {"on_each_member's_sign": {"agree": 3, "disagree": 0}, "on_each_pair's_order": {"agree": 3, "disagree": 0}, "mean_difference": 13.3, "mean_absolute_difference_as_percent_of_the_mean_size": 2.1, "mean_absolute_difference_in_changes_between_members_as_percent_of_their_mean_size": 2.5}, "LDA against r2SCAN": {"on_each_member's_sign": {"agree": 3, "disagree": 0}, "on_each_pair's_order": {"agree": 3, "disagree": 0}, "mean_difference": 81.0, "mean_absolute_difference_as_percent_of_the_mean_size": 13.0, "mean_absolute_difference_in_changes_between_members_as_percent_of_their_mean_size": 3.8}}}]}